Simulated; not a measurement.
{"formula": "Ti6IrAs2", "space_group": "P-62m", "property": "plasma frequency and Fermi velocity", "method": {"name": "r²SCAN", "program": "The DFT code and BoltzTraP2 26.3.1", "known_error": "In our tests on 28 metals, its plasma frequencies missed the measured ones by 13% in the median and were mostly too high, most of all in the magnets Fe and FeSn, at 1.7 and 2.6 times the measured."}, "notes": ["BoltzTraP2 interpolated the bands from 861 irreducible k-points. The sums over the Fermi surface are at 300 K, without spin–orbit coupling, averaged over magnetic domains. The plasma frequency is Drude's, unscreened. All electrons are taken to have one mean free path λ, which isn't calculated. Correlations that make electrons heavier are left out.", "These are the figures of the magnetic order that is given, and can change much with that order."], "caution": "The crystal's structure or ground state is in some doubt; see the notes after the results.", "structure": {"cell": {"a": 7.052, "c": 3.386}, "sites": [["Ti", "3f", 0.4127, 0, 0], ["Ti", "3g", 0.7385, 0, 0.5], ["Ir", "1a", 0, 0, 0], ["As", "2d", "1/3", "2/3", 0.5]], "relaxed_in": "r²SCAN", "starting_structure": "a guess, made by putting other elements into a structure that a learned potential had relaxed, and scaling its cell"}, "values": {"plasma_frequency_eV": 2.3, "rms_fermi_velocity_1e5_m_per_s": 2.27, "resistivity_times_mean_free_path_1e-16_ohm_m2": 23.7, "lowest_plasma_frequency_eV": 1.51, "highest_plasma_frequency_eV": 3.37, "resistivity_times_mean_free_path_along_best_axis_1e-16_ohm_m2": 12.3, "resistivity_times_mean_free_path_along_worst_axis_1e-16_ohm_m2": 44.6}, "ground_state": {"method": "r²SCAN", "program": "dft", "energy_above_hull_meV_per_atom": 49, "magnetic_order": "antiferromagnetic"}, "notes_on_the_results": {"notes": ["The plasma frequency is 1.51 eV in the ab plane and 3.37 along c, with a root mean square of 2.30. On their own k-mesh, these sums have 0.64 states per eV and atom at the Fermi level.", "The resistivity times λ is 44.6 × 10⁻¹⁶ Ω m² in the ab plane and 12.3 along c, with a harmonic mean of 23.7.", "The remaining notes are on the crystal's structure and ground state.", "DFT often gives a metal weak moments that the real one lacks, so this one's may not be real.", "In its magnetic order, a distortion strains the crystal by up to 0.2%, which is averaged out in the structure that is given."]}, "run_times": {"this_property": ["r²SCAN single point with band energies, 8 runs (18 atoms, 512 k-points, spin-polarised): from 1.7 min (bands at 48 k-points) to 4.3 min (bands at 320 k-points) on 16 vCPUs (AMD EPYC), summing to 26 min.", "BoltzTraP2, band interpolation and Boltzmann transport, 4 runs (18 atoms): from 5 s (20 bands, 48 irreducible k-points) to 13 s (22 bands, 861 irreducible k-points) on 4 vCPUs (AMD EPYC), summing to 30 s.", "Together these used 6.9 vCPU-hours."]}}